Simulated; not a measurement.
{"series": "Wet etching by water, helped by NH₄⁺, with 3 further water molecules: Si–N(SiH₃)₂, with NH₂ or F on the centre", "what_changes": "the number of F groups on the centre", "about": "These values are gathered from the members' own records, and the series may have further members that aren't given here. A pair of members is compared in the methods that have both. The methods disagree on it if two put it in opposite orders, each by more than any stated margin, and it's otherwise too close to tell if one is within that margin. Signs are counted likewise. A percentage is null where the mean size is within the margin. Agreement between methods doesn't show that they're right.", "quantities": [{"quantity": "the free-energy barrier at 25 °C, in kJ/mol, as the largest rise from the separate reactants, their complex or an intermediate", "methods_and_checks": ["Each cluster is a free molecule, whose name gives the bond that breaks after a dash, or as atoms 1 and 2 of its SMILES, and one step's rate isn't a film's etch rate. The functionals' values are def2-TZVPD single points by PySCF 2.15.1, in SMD water unless another continuum is named, on B3LYP-D4's structures, which a learned potential proposed, and with B3LYP-D4's vibrations. Any CCSD(T) is Psi4 1.11's DLPNO, with MP2's correction to the basis limit and ωB97M-V's solvation. The separate reactants are the cluster alone, and the etchant with its waters, each at 1 mol/L but for water, which is pure. Every method's barrier is along the path whose top is the lowest found by ωB97M-V, though it may start from a minimum beside that path, and every method's highest free energy is on that same path, which needn't be the lowest by the other methods. These calculations missed their check against measurements. ωB97M-V's barriers are 13 kJ/mol (17%) off on average for molecules in water, and order 49 of 53 clearly different pairs rightly, but its differences are about as far off as the measured ones are large. Against films' etch rates it's 27 kJ/mol (30%) off for Si, Ge and their compounds, and 44 (54%) too low for metals' oxides. It orders only 24 of 35 clear pairs of films rightly, and wrongly makes nitride faster than silica in dilute HF, and Ge slower than Si in H₂O₂.", "Water's own path also runs in such a bath, so a barrier above water's doesn't mean that this etchant slows the step."]}, {"quantity": "the path's highest free energy above the separate reactants at 25 °C, in kJ/mol", "methods_and_checks": ["Each cluster is a free molecule, whose name gives the bond that breaks after a dash, or as atoms 1 and 2 of its SMILES, and one step's rate isn't a film's etch rate. The functionals' values are def2-TZVPD single points by PySCF 2.15.1, in SMD water unless another continuum is named, on B3LYP-D4's structures, which a learned potential proposed, and with B3LYP-D4's vibrations. Any CCSD(T) is Psi4 1.11's DLPNO, with MP2's correction to the basis limit and ωB97M-V's solvation. The separate reactants are the cluster alone, and the etchant with its waters, each at 1 mol/L but for water, which is pure. Every method's barrier is along the path whose top is the lowest found by ωB97M-V, though it may start from a minimum beside that path, and every method's highest free energy is on that same path, which needn't be the lowest by the other methods. These calculations missed their check against measurements. ωB97M-V's barriers are 13 kJ/mol (17%) off on average for molecules in water, and order 49 of 53 clearly different pairs rightly, but its differences are about as far off as the measured ones are large. Against films' etch rates it's 27 kJ/mol (30%) off for Si, Ge and their compounds, and 44 (54%) too low for metals' oxides. It orders only 24 of 35 clear pairs of films rightly, and wrongly makes nitride faster than silica in dilute HF, and Ge slower than Si in H₂O₂.", "Water's own path also runs in such a bath, so a barrier above water's doesn't mean that this etchant slows the step."], "members": [{"member": "Si(NH₂)₃–N(SiH₃)₂", "ωB97M-V": 53.1, "PBE0-D3(BJ)": 45.7, "r²SCAN-D4": 41.6, "LC-ωPBE-D3(BJ)": 51.2, "ωB97M-V in C-PCM": 62.3}, {"member": "SiF₃–N(SiH₃)₂", "ωB97M-V": 48.4, "PBE0-D3(BJ)": 48.9, "r²SCAN-D4": 40.7, "LC-ωPBE-D3(BJ)": 50.8, "ωB97M-V in C-PCM": 61.4}], "agreement": {"margin": 4.0, "all methods": {"on_each_member's_sign": {"agree": 2, "disagree": 0}, "on_each_pair's_order": {"agree": 0, "disagree": 0, "too_close_to_tell": 1}}, "PBE0-D3(BJ) against ωB97M-V": {"on_each_member's_sign": {"agree": 2, "disagree": 0}, "on_each_pair's_order": {"agree": 0, "disagree": 0, "too_close_to_tell": 1}, "mean_difference": -3.45, "mean_absolute_difference_as_percent_of_the_mean_size": 7.8, "mean_absolute_difference_in_changes_between_members_as_percent_of_their_mean_size": 168.1}, "r²SCAN-D4 against ωB97M-V": {"on_each_member's_sign": {"agree": 2, "disagree": 0}, "on_each_pair's_order": {"agree": 0, "disagree": 0, "too_close_to_tell": 1}, "mean_difference": -9.6, "mean_absolute_difference_as_percent_of_the_mean_size": 18.9, "mean_absolute_difference_in_changes_between_members_as_percent_of_their_mean_size": 80.9}, "LC-ωPBE-D3(BJ) against ωB97M-V": {"on_each_member's_sign": {"agree": 2, "disagree": 0}, "on_each_pair's_order": {"agree": 0, "disagree": 0, "too_close_to_tell": 1}, "mean_difference": 0.25, "mean_absolute_difference_as_percent_of_the_mean_size": 4.2, "mean_absolute_difference_in_changes_between_members_as_percent_of_their_mean_size": 91.5}, "ωB97M-V in C-PCM against ωB97M-V": {"on_each_member's_sign": {"agree": 2, "disagree": 0}, "on_each_pair's_order": {"agree": 0, "disagree": 0, "too_close_to_tell": 1}, "mean_difference": 11.1, "mean_absolute_difference_as_percent_of_the_mean_size": 21.9, "mean_absolute_difference_in_changes_between_members_as_percent_of_their_mean_size": 80.9}}}]}